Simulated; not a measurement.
{"formula": "Li6VAt8", "space_group": "Fm-3m", "property": "Bader charges", "method": {"name": "r²SCAN+rVV10, with Bader's analysis of the density", "program": "our DFT code", "known_error": "In our tests on over 100 crystals, our DFT code's and VASP's mean charges of an element differed by 0.01 e in the median, and by about 0.3 e at most, in perchlorates, where our DFT code's match a calculation with all the electrons."}, "notes": ["Sites are numbered by element in the order of the structure's list, and are given only where an element's atoms differ by 0.05 e or more.", "A Bader charge is not an oxidation state: in a salt it's usually smaller, and in an alloy it also counts how the atoms share the space.", "Our own script averages the atoms' charges, and gives any maximum of the density on a bond between two like atoms of a non-metal or metalloid to those atoms.", "The values leave out spin–orbit coupling.", "The remaining notes are on the crystal's structure and ground state.", "Nearly all the compounds of At from which the hull is built are copies of like elements' compounds, so a missing competing phase is likelier than usual.", "Spin–orbit coupling, left out unless a result names it, is strong in At. In our r²SCAN tests it raised four astatides' formation energies by 0.2 eV per At atom, lowered KAtF₄'s by as much, and narrowed the astatides' gaps by up to 0.9 eV.", "Without a U, the gap in r²SCAN+rVV10 of a compound with moments on an open d shell can be several times too narrow.", "With spin–orbit coupling a gap in r²SCAN+rVV10 is usually too narrow, so it needn't be nearer the real one than the gap without.", "r²SCAN+rVV10 can choose the wrong magnetic order, or give one to a crystal that really has none."], "caution": "The crystal's structure or ground state is in some doubt; see the notes after the results.", "structure": {"cell": {"a": 12.245}, "sites": [["Li", "24d", 0, 0.25, 0.25], ["V", "4a", 0, 0, 0], ["At", "8c", 0.25, 0.25, 0.25], ["At", "24e", 0.2432, 0, 0]], "relaxed_in": "r²SCAN+rVV10", "starting_structure": "a guess, made by putting other elements into another crystal's structure, with its cell estimated from like compounds, by learned potentials and a fit to DFT's volumes"}, "values": {"mean_charges_e": {"Li": 0.9, "V": 1.12, "At": -0.82}, "charges_of_unlike_sites_e": {"At1": -0.9, "At2": -0.79}, "mean_basin_volumes_Å3": {"Li": 4.3, "V": 14.6, "At": 52.2}}, "ground_state": {"method": "r²SCAN+rVV10", "program": "our DFT code", "energy_above_hull_meV_per_atom": 5, "magnetic_order": "antiferromagnetic"}, "notes_on_the_results": {"notes": ["The remaining notes are on the crystal's structure and ground state.", "The spins lie 8.7 Å or more apart and hardly couple, so they would be paramagnetic at all but the lowest temperatures.", "The ground state's band edges weren't searched for again with spin–orbit coupling, so its gap with that may be too wide."]}, "run_times": {"this_property": ["Our DFT code, r²SCAN+rVV10 single point with Bader charges (30 atoms, 54 k-points, spin-polarised): 57 s on 16 vCPUs (Intel Xeon)."]}}